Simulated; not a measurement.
{"formula": "CuCr4Se8", "space_group": "F-43m", "property": "plasma frequency and Fermi velocity", "method": {"name": "r²SCAN", "program": "The DFT code and BoltzTraP2 26.3.1", "known_error": "In our tests on 28 metals, its plasma frequencies missed the measured ones by 13% in the median and were mostly too high, most of all in the magnets Fe and FeSn, at 1.7 and 2.6 times the measured."}, "notes": ["BoltzTraP2 interpolated the bands from 35 irreducible k-points. The sums over the Fermi surface are at 300 K, without spin–orbit coupling. The plasma frequency is Drude's, unscreened. All electrons are taken to have one mean free path λ, which isn't calculated. Correlations that make electrons heavier are left out.", "These are the figures of the magnetic order that is given, and can change much with that order.", "The remaining notes are on the crystal's structure and ground state.", "Without a U, r²SCAN can turn an insulating sulfide or selenide with moments into a metal, as r²SCAN did GaV₄S₈ in our tests, though most such metals had no gap in HSE06 either.", "r²SCAN can give a metal moments that are too large, or that the real one lacks, and can choose the wrong order."], "values": {"plasma_frequency_eV": 2.27, "rms_fermi_velocity_1e5_m_per_s": 3.12, "resistivity_times_mean_free_path_1e-16_ohm_m2": 33.5, "spin_polarisation_of_current_percent": -28}, "structure": {"cell": {"a": 10.24}, "sites": [["Cu", "4a", 0, 0, 0], ["Cr", "16e", 0.3808, 0.3808, 0.3808], ["Se", "16e", 0.1325, 0.1325, 0.1325], ["Se", "16e", 0.6226, 0.6226, 0.6226]], "relaxed_in": "r²SCAN", "starting_structure": "a guess, made by putting other elements into a known structure and scaling its cell"}, "ground_state": {"method": "r²SCAN", "program": "dft", "energy_above_hull_meV_per_atom": 22, "magnetic_order": "ferromagnetic"}, "notes_on_the_results": {"notes": ["The mean plasma frequency is 1.37 eV for the majority spin and 1.81 eV for the minority spin, which add in squares. In these sums the two spins have 0.28 and 0.14 states per eV and atom, with root-mean-square velocities of 2.31 and 4.28 × 10⁵ m/s. With one relaxation time, the current's spin polarisation is 28%, in favour of the minority spin."]}, "run_times": {"this_property": ["r²SCAN single point with band energies, 3 runs (13 atoms, 7×7×7 k-mesh, spin-polarised): from 10 s (bands at 20 k-points) to 89 s (bands at 320 k-points) on 16 vCPUs (AMD EPYC), summing to 1.9 min.", "BoltzTraP2, band interpolation and Boltzmann transport, 2 runs (13 atoms, 9 bands): 5 s (35 irreducible k-points) and 6 s (20 irreducible k-points) on 4 vCPUs (Intel Xeon).", "Together these used 31 vCPU-minutes."]}}